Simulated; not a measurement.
{"material": "amorphous Al₇₄Si₂₆ oxide", "family": "silicate, aluminate and oxynitride glasses", "design": {"Al": 74, "Mg": 0, "Sr": 0, "La": 0, "Y": 0, "Sc": 0, "Ta": 0, "Ti": 0, "nitrogen": 0}, "nominal_atomic_percent": {"Al": 28.14, "Si": 9.89, "O": 61.98}, "method": "One small cell of this glass, which a learned potential quenched from the melt. r²SCAN in the DFT code relaxed the atoms without spin, in a cell whose volume the potential had set, and HSE06 was run on the result. A gap lies between a cell's highest filled and lowest empty levels at Γ, so tail and defect states count. The formation energy is from the elements' crystals and O₂ and N₂ molecules, with no correction. The quench is many orders of magnitude faster than any real melt's, and the glass has no hydrogen or pores, so a deposited film may be denser or lighter. This composition may crystallise or unmix when it is really melted.", "check_against_measurements": "None of these values has been checked against measurements.", "atoms_in_the_cell": {"Al": 24, "O": 52, "Si": 8}, "shows_crystalline_order": false, "formation_energy_ev_per_atom": -3.052, "r2scan_gap_ev": 4.088, "hse06_gap_ev": 5.175, "relaxation": {"converged": true, "steps": 5, "energy_change_ev": -0.077, "largest_force_left_ev_per_angstrom": 0.059}, "structure_from_the_learned_potential": {"cubic_cell_side_angstrom": 10.099, "positions_angstrom": {"Al": [[2.81, 7.412, 3.603], [5.194, 7.501, 5.83], [3.631, 5.014, 1.377], [6.381, 1.692, 4.335], [1.376, 6.561, 6.407], [0.375, 8.906, 7.708], [2.049, 1.153, 8.916], [4.527, 0.693, 6.759], [3.556, 8.523, 7.82], [9.1, 4.263, 0.469], [5.883, 8.303, 10.048], [1.23, 4.745, 2.236], [6.999, 5.236, 9.244], [7.53, 8.039, 7.857], [2.961, 7.644, 0.602], [0.449, 2.828, 4.671], [2.965, 1.956, 1.72], [8.985, 1.474, 2.365], [1.891, 3.635, 7.161], [4.185, 5.479, 8.403], [5.238, 8.434, 2.703], [9.174, 4.403, 7.116], [3.869, 5.116, 5.44], [8.984, 1.206, 6.193]], "O": [[0.652, 0.024, 8.992], [5.878, 9.565, 1.259], [9.163, 7.957, 8.158], [9.639, 2.874, 6.266], [4.673, 1.789, 1.53], [1.876, 7.93, 7.514], [6.725, 3.323, 4.729], [1.374, 8.325, 0.56], [5.752, 1.451, 7.662], [3.824, 3.848, 4.281], [7.232, 5.655, 3.521], [2.04, 2.554, 5.672], [4.361, 6.91, 7.365], [3.397, 5.977, 9.983], [0.077, 9.867, 6.132], [9.202, 2.807, 1.335], [2.542, 3.645, 1.492], [0.697, 4.231, 3.778], [3.578, 8.305, 2.108], [5.505, 4.537, 8.901], [6.714, 6.976, 9.019], [7.442, 0.649, 5.398], [7.07, 1.444, 2.628], [1.756, 2.758, 8.578], [3.402, 4.525, 7.074], [8.792, 8.863, 4.142], [8.37, 1.083, 7.833], [4.583, 9.095, 6.422], [6.991, 8.123, 6.084], [6.889, 1.515, 10.079], [9.544, 1.553, 4.058], [4.139, 8.42, 9.536], [7.525, 5.129, 0.872], [6.188, 9.384, 3.843], [0.766, 5.025, 7.062], [6.712, 9.371, 8.758], [4.552, 7.531, 4.165], [8.554, 4.446, 8.79], [0.016, 7.339, 5.719], [6.129, 7.228, 1.605], [5.195, 4.815, 2.009], [5.564, 5.641, 5.528], [2.599, 6.313, 5.169], [1.494, 8.588, 3.991], [8.021, 5.182, 6.103], [2.097, 0.847, 0.623], [3.156, 0.336, 7.854], [2.572, 1.615, 3.376], [4.61, 1.507, 5.122], [2.529, 6.037, 2.403], [0.252, 5.293, 0.958], [9.697, 0.103, 1.496]], "Si": [[6.961, 0.921, 8.558], [7.393, 9.178, 4.848], [6.939, 4.888, 4.964], [0.81, 9.807, 0.561], [6.53, 5.677, 2.059], [6.08, 1.089, 1.314], [3.289, 2.383, 4.568], [0.163, 8.679, 4.862]]}}, "structure_relaxed_by_dft": {"cubic_cell_side_angstrom": 10.099, "positions_angstrom": {"Al": [[2.815, 7.422, 3.593], [5.175, 7.5, 5.832], [3.619, 5.001, 1.394], [6.373, 1.689, 4.332], [1.381, 6.556, 6.393], [0.371, 8.907, 7.716], [2.035, 1.162, 8.923], [4.525, 0.69, 6.769], [3.558, 8.518, 7.829], [9.126, 4.276, 0.493], [5.891, 8.291, 10.044], [1.21, 4.774, 2.246], [7.01, 5.225, 9.242], [7.521, 8.044, 7.855], [2.959, 7.626, 0.61], [0.439, 2.865, 4.681], [2.963, 1.96, 1.728], [9.004, 1.484, 2.372], [1.897, 3.631, 7.179], [4.221, 5.468, 8.41], [5.238, 8.43, 2.688], [9.182, 4.406, 7.12], [3.866, 5.095, 5.45], [8.993, 1.205, 6.166]], "O": [[0.647, 0.025, 8.998], [5.875, 9.574, 1.25], [9.153, 7.964, 8.149], [9.638, 2.874, 6.276], [4.679, 1.791, 1.545], [1.87, 7.93, 7.509], [6.729, 3.314, 4.728], [1.374, 8.316, 0.548], [5.749, 1.47, 7.656], [3.825, 3.834, 4.288], [7.227, 5.642, 3.518], [2.037, 2.553, 5.685], [4.361, 6.908, 7.37], [3.428, 5.96, 9.99], [0.07, 9.849, 6.129], [9.252, 2.821, 1.36], [2.522, 3.642, 1.504], [0.693, 4.251, 3.783], [3.573, 8.33, 2.107], [5.542, 4.504, 8.861], [6.712, 6.966, 9.004], [7.431, 0.645, 5.401], [7.076, 1.459, 2.619], [1.721, 2.769, 8.601], [3.405, 4.517, 7.09], [8.793, 8.86, 4.14], [8.37, 1.082, 7.817], [4.571, 9.096, 6.428], [6.977, 8.12, 6.071], [6.882, 1.527, 10.063], [9.547, 1.573, 4.081], [4.139, 8.409, 9.542], [7.517, 5.114, 0.873], [6.185, 9.4, 3.827], [0.774, 5.017, 7.049], [6.703, 9.377, 8.752], [4.567, 7.535, 4.151], [8.571, 4.447, 8.796], [0.015, 7.308, 5.694], [6.119, 7.22, 1.597], [5.192, 4.814, 2.01], [5.559, 5.632, 5.535], [2.62, 6.316, 5.167], [1.492, 8.599, 3.985], [8.025, 5.174, 6.1], [2.093, 0.857, 0.622], [3.151, 0.344, 7.865], [2.554, 1.612, 3.377], [4.596, 1.499, 5.123], [2.527, 6.055, 2.393], [0.261, 5.325, 0.954], [9.716, 0.102, 1.518]], "Si": [[6.959, 0.923, 8.547], [7.382, 9.18, 4.838], [6.932, 4.888, 4.958], [0.815, 9.8, 0.567], [6.526, 5.672, 2.051], [6.089, 1.096, 1.307], [3.273, 2.378, 4.569], [0.159, 8.656, 4.855]]}}, "run_times": ["a learned potential's quench at 7 K/ps in LAMMPS, 4 melts to a run, 4 runs (397 to 400 atoms): 3,901 to 3,987 s each on 4 vCPUs (AMD EPYC).", "a learned potential's quench of 6 small cells in LAMMPS (79 atoms): 285 s on 4 vCPUs (AMD EPYC).", "r²SCAN relaxation, 6 runs (79 to 84 atoms): 10 to 56 s each on 16 vCPUs (AMD EPYC).", "r²SCAN single point, 6 runs (79 to 84 atoms): 5 to 10 s each on 16 vCPUs (AMD EPYC, Intel Xeon).", "HSE06 single point, 6 runs (79 to 84 atoms): 12 to 25 s each on 16 vCPUs (AMD EPYC, Intel Xeon)."]}